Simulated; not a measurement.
{"series": "Reactions at a model of a phenolic hydroxyl (an oxidised carbon mask, or a resist, as C6H5OH), at its H–OC6H5: exchange", "what_changes": "the molecule", "about": "These values are gathered from the members' own records, and the series may have further members that aren't given here. A pair of members is compared in the methods that have both. The methods disagree on it if two put it in opposite orders, each by more than any stated margin, and it's otherwise too close to tell if one is within that margin. Signs are counted likewise. A percentage is null where the mean size is within the margin. Agreement between methods doesn't show that they're right.", "quantities": [{"quantity": "the reaction's enthalpy at 298 K, in kJ/mol", "methods_and_checks": ["Single points in def2-TZVPD in PySCF, on ωB97X-D3(BJ) structures (or in a few cases ωB97X-V's) that the learned potential OrbMol-v2 proposed, with harmonic thermal terms. Each is one reaction of free molecules in the gas, which was listed by rule, and the pair may react faster in another way. Against measurements on small molecules, ωB97M-V missed three of our five marks. Its reaction enthalpies are off by 7 kJ/mol on average (8%) in 27 cases with no transition metal, which passed, and by 20 (24%) in 14 with one, which missed. Its 16 rates of abstraction are off threefold on average, which passed. Its 12 other rates are off twentyfold, and their changes between like cases by 106%, which missed. The worst are its only two of transition metals: Ti(NMe2)4 with NH3 is ten million times too slow, for no known reason, and Fe(CO)4 with H2, which changes spin, 20,000 times too fast. Its 20 activation energies are off by 7 kJ/mol (42%), which missed. In that order CCSD(T), which lacks that Ti case, is off by 6%, 16%, elevenfold, eightfold and 21%. Four more cases have no calculated rate. Nearly all the rates are of silanes and germanes, and none is of Mo, W, Ru, Rh or Ir, nor of an exchange between centres, a silylation, an addition to an oxo or a transfer of O. The second reactant is a small molecule that stands for one site of a surface, and its other groups only cap the bonds that would go on into the solid. It's free in the gas, so it lacks the solid's stiffness, crowding and neighbouring sites, and a cap that bends round and binds can set a value or a trend. Each molecule is taken as a monomer, though some dimerise, as many of Al's do. No site's model was checked against a measurement on a surface. So a small difference between two sites may be chance."], "members": [{"member": "CoCp(CO)2 + C6H5OH → Co(OC6H5)(CO)2 + CpH (Cp is cyclopentadienyl, C5H5) (Co(OC6H5)(CO)2 as a triplet)", "note": "Its own record has doubts.", "ωB97M-V": 110.2, "PW6B95-D3(BJ)": 121.1, "PBE0-D3(BJ)": 120.1, "r²SCAN-D4": 159.7}, {"member": "CoCp2 + C6H5OH → Co(OC6H5)Cp + CpH (Cp is cyclopentadienyl, C5H5) (Co(OC6H5)Cp as a quartet)", "note": "Its own record has doubts.", "ωB97M-V": 70.5, "PW6B95-D3(BJ)": 81.8, "PBE0-D3(BJ)": 70.2, "r²SCAN-D4": 110.0}, {"member": "Hf(CH3)2Cp2 + C6H5OH → Hf(OC6H5)(CH3)2Cp + CpH (Cp is cyclopentadienyl, C5H5)", "note": "Its own record has doubts.", "ωB97M-V": 7.7, "PW6B95-D3(BJ)": 16.3, "PBE0-D3(BJ)": 7.6, "r²SCAN-D4": -0.3}, {"member": "Hf(CH3)2Cp2 + C6H5OH → Hf(OC6H5)(CH3)Cp2 + CH4 (Cp is cyclopentadienyl, C5H5)", "ωB97M-V": -183.6, "PW6B95-D3(BJ)": -187.7, "PBE0-D3(BJ)": -180.2, "r²SCAN-D4": -188.3}, {"member": "Hf(CH3O)(MeCp)2(CH3) + C6H5OH → Hf(OC6H5)(CH3O)(MeCp)(CH3) + MeCpH (MeCp is methylcyclopentadienyl, C6H7)", "note": "Its own record has doubts.", "ωB97M-V": -9.1, "PW6B95-D3(BJ)": -1.0, "PBE0-D3(BJ)": -12.2, "r²SCAN-D4": -18.2}, {"member": "Hf(CH3O)(MeCp)2(CH3) + C6H5OH → Hf(OC6H5)(CH3O)(MeCp)2 + CH4 (MeCp is methylcyclopentadienyl, C6H7)", "ωB97M-V": -177.0, "PW6B95-D3(BJ)": -178.9, "PBE0-D3(BJ)": -172.5, "r²SCAN-D4": -181.8}, {"member": "Hf(CH3O)(MeCp)2(CH3) + C6H5OH → Hf(OC6H5)(MeCp)2(CH3) + CH3OH (MeCp is methylcyclopentadienyl, C6H7)", "note": "Its own record has doubts.", "ωB97M-V": -17.9, "PW6B95-D3(BJ)": -16.2, "PBE0-D3(BJ)": -18.8, "r²SCAN-D4": -14.8}, {"member": "Hf(CH3O)3Cp + C6H5OH → Hf(OC6H5)(CH3O)2Cp + CH3OH (Cp is cyclopentadienyl, C5H5)", "note": "Its own record has doubts.", "ωB97M-V": -12.3, "PW6B95-D3(BJ)": -11.9, "PBE0-D3(BJ)": -12.4, "r²SCAN-D4": -9.9}, {"member": "Hf(CH3O)3Cp + C6H5OH → Hf(OC6H5)(CH3O)3 + CpH (Cp is cyclopentadienyl, C5H5)", "note": "Its own record has doubts.", "ωB97M-V": 2.8, "PW6B95-D3(BJ)": 6.0, "PBE0-D3(BJ)": 4.2, "r²SCAN-D4": 1.0}, {"member": "Hf(N(CH3)2)3Cp + C6H5OH → Hf(OC6H5)(N(CH3)2)2Cp + HN(CH3)2 (Cp is cyclopentadienyl, C5H5)", "ωB97M-V": -84.1, "PW6B95-D3(BJ)": -83.5, "PBE0-D3(BJ)": -82.2, "r²SCAN-D4": -84.4}, {"member": "Hf(N(CH3)2)3Cp + C6H5OH → Hf(OC6H5)(N(CH3)2)3 + CpH (Cp is cyclopentadienyl, C5H5)", "ωB97M-V": 4.6, "PW6B95-D3(BJ)": 9.6, "PBE0-D3(BJ)": 1.9, "r²SCAN-D4": -3.0}, {"member": "Hf(N(CH3)2)4 + C6H5OH → Hf(OC6H5)(N(CH3)2)3 + HN(CH3)2", "ωB97M-V": -79.8, "PW6B95-D3(BJ)": -80.8, "PBE0-D3(BJ)": -77.1, "r²SCAN-D4": -80.6}, {"member": "HfCl4 + C6H5OH → Hf(OC6H5)Cl3 + HCl", "ωB97M-V": 0.8, "PW6B95-D3(BJ)": 2.0, "PBE0-D3(BJ)": 5.3, "r²SCAN-D4": 4.7}, {"member": "HfCp2Cl2 + C6H5OH → Hf(OC6H5)Cp2Cl + HCl (Cp is cyclopentadienyl, C5H5)", "ωB97M-V": 17.5, "PW6B95-D3(BJ)": 21.2, "PBE0-D3(BJ)": 23.6, "r²SCAN-D4": 18.3}, {"member": "HfCp2Cl2 + C6H5OH → Hf(OC6H5)CpCl2 + CpH (Cp is cyclopentadienyl, C5H5)", "note": "Its own record has doubts.", "ωB97M-V": -3.1, "PW6B95-D3(BJ)": 6.1, "PBE0-D3(BJ)": -2.3, "r²SCAN-D4": -13.7}, {"member": "HfCpCl3 + C6H5OH → Hf(OC6H5)Cl3 + CpH (Cp is cyclopentadienyl, C5H5)", "ωB97M-V": 23.3, "PW6B95-D3(BJ)": 27.2, "PBE0-D3(BJ)": 25.0, "r²SCAN-D4": 14.8}, {"member": "HfCpCl3 + C6H5OH → Hf(OC6H5)CpCl2 + HCl (Cp is cyclopentadienyl, C5H5)", "ωB97M-V": 7.9, "PW6B95-D3(BJ)": 10.6, "PBE0-D3(BJ)": 12.8, "r²SCAN-D4": 9.8}, {"member": "HfI4 + C6H5OH → Hf(OC6H5)I3 + HI", "ωB97M-V": -22.9, "PW6B95-D3(BJ)": -12.9, "PBE0-D3(BJ)": -10.5, "r²SCAN-D4": -17.5}, {"member": "Mo(MeCp)(CO)2(NO) + C6H5OH → Mo(OC6H5)(CO)2(NO) + MeCpH (MeCp is methylcyclopentadienyl, C6H7)", "note": "In the product the new group has bent back and binds the metal again (Mo–C 2.36 Å, order 0.18; Mo–C 2.50 Å, order 0.25), which lowers its enthalpy and entropy. A surface may not allow that, unless it's by a neighbouring group of the site itself.", "ωB97M-V": 145.0, "PW6B95-D3(BJ)": 141.8, "PBE0-D3(BJ)": 138.9, "r²SCAN-D4": 126.7}, {"member": "Mo(N(CH3)2)4 + C6H5OH → Mo(OC6H5)(N(CH3)2)3 + HN(CH3)2", "note": "Its own record has doubts.", "ωB97M-V": -28.0, "PW6B95-D3(BJ)": -29.4, "PBE0-D3(BJ)": -24.1, "r²SCAN-D4": -27.7}, {"member": "MoCl5 + C6H5OH → Mo(OC6H5)Cl4 + HCl", "ωB97M-V": -32.2, "PW6B95-D3(BJ)": -27.3, "PBE0-D3(BJ)": -25.6, "r²SCAN-D4": -27.8}, {"member": "MoF6 + C6H5OH → Mo(OC6H5)F5 + HF", "ωB97M-V": -17.1, "PW6B95-D3(BJ)": -33.9, "PBE0-D3(BJ)": -29.2, "r²SCAN-D4": -22.0}, {"member": "MoH2Cp2 + C6H5OH → MoH(OC6H5)Cp2 + H2 (Cp is cyclopentadienyl, C5H5)", "ωB97M-V": 5.9, "PW6B95-D3(BJ)": 0.2, "PBE0-D3(BJ)": 11.3, "r²SCAN-D4": -6.5}, {"member": "MoO2(acac)2 + C6H5OH → MoO2(OC6H5)(acac) + Hacac (acac is acetylacetonate, C5H7O2)", "ωB97M-V": 25.2, "PW6B95-D3(BJ)": 20.4, "PBE0-D3(BJ)": 12.9, "r²SCAN-D4": 17.5}, {"member": "MoO2Br2 + C6H5OH → MoO2(OC6H5)Br + HBr", "ωB97M-V": 14.6, "PW6B95-D3(BJ)": 18.2, "PBE0-D3(BJ)": 19.7, "r²SCAN-D4": 14.7}, {"member": "MoO2Cl2 + C6H5OH → MoO2(OC6H5)Cl + HCl", "ωB97M-V": 11.3, "PW6B95-D3(BJ)": 12.8, "PBE0-D3(BJ)": 14.3, "r²SCAN-D4": 11.4}, {"member": "MoOCl4 + C6H5OH → MoO(OC6H5)Cl3 + HCl", "ωB97M-V": -34.9, "PW6B95-D3(BJ)": -37.0, "PBE0-D3(BJ)": -35.2, "r²SCAN-D4": -40.6}, {"member": "MoOF4 + C6H5OH → MoO(OC6H5)F3 + HF", "ωB97M-V": 6.5, "PW6B95-D3(BJ)": -5.9, "PBE0-D3(BJ)": -4.3, "r²SCAN-D4": -0.4}, {"member": "Ru(C2H5)Cp(CO)2 + C6H5OH → Ru(OC6H5)(C2H5)(CO)2 + CpH (Cp is cyclopentadienyl, C5H5)", "note": "In the product the new group has bent back and binds the metal again (Ru–C 2.33 Å, order 0.16; Ru–C 2.36 Å, order 0.29), which lowers its enthalpy and entropy. A surface may not allow that, unless it's by a neighbouring group of the site itself. Its own record has other doubts.", "ωB97M-V": 147.4, "PW6B95-D3(BJ)": 142.2, "PBE0-D3(BJ)": 142.5, "r²SCAN-D4": 122.3}, {"member": "Ru(C2H5)Cp(CO)2 + C6H5OH → Ru(OC6H5)Cp(CO)2 + C2H6 (Cp is cyclopentadienyl, C5H5)", "ωB97M-V": -13.9, "PW6B95-D3(BJ)": -15.8, "PBE0-D3(BJ)": -5.7, "r²SCAN-D4": -14.3}, {"member": "Ru(EtCp)(dmpd) + C6H5OH → Ru(OC6H5)(EtCp) + Hdmpd (dmpd is 2,4-dimethylpentadienyl, C7H11) (EtCp is ethylcyclopentadienyl, C7H9)", "note": "In the product the new group has bent back and binds the metal again (Ru–C 2.29 Å, order 0.21; Ru–C 2.29 Å, order 0.36), which lowers its enthalpy and entropy. A surface may not allow that, unless it's by a neighbouring group of the site itself. Its own record has other doubts.", "ωB97M-V": 141.0, "PW6B95-D3(BJ)": 135.5, "PBE0-D3(BJ)": 145.8, "r²SCAN-D4": 135.2}, {"member": "Ru(EtCp)(dmpd) + C6H5OH → Ru(OC6H5)(dmpd) + EtCpH (dmpd is 2,4-dimethylpentadienyl, C7H11) (EtCp is ethylcyclopentadienyl, C7H9)", "note": "In the product the new group has bent back and binds the metal again (Ru–C 2.26 Å, order 0.20; Ru–C 2.35 Å, order 0.30), which lowers its enthalpy and entropy. A surface may not allow that, unless it's by a neighbouring group of the site itself.", "ωB97M-V": 197.2, "PW6B95-D3(BJ)": 192.4, "PBE0-D3(BJ)": 192.2, "r²SCAN-D4": 174.5}, {"member": "Ru(EtCp)2 + C6H5OH → Ru(OC6H5)(EtCp) + EtCpH (EtCp is ethylcyclopentadienyl, C7H9)", "note": "In the product the new group has bent back and binds the metal again (Ru–C 2.29 Å, order 0.21; Ru–C 2.29 Å, order 0.36), which lowers its enthalpy and entropy. A surface may not allow that, unless it's by a neighbouring group of the site itself.", "ωB97M-V": 226.8, "PW6B95-D3(BJ)": 225.2, "PBE0-D3(BJ)": 224.8, "r²SCAN-D4": 206.9}, {"member": "Ru(acac)2(CO)2 + C6H5OH → Ru(OC6H5)(acac)(CO)2 + Hacac (acac is acetylacetonate, C5H7O2)", "note": "In the product the new group has bent back and binds the metal again (Ru–C 2.35 Å, order 0.22; Ru–C 2.40 Å, order 0.31), which lowers its enthalpy and entropy. A surface may not allow that, unless it's by a neighbouring group of the site itself.", "ωB97M-V": 113.3, "PW6B95-D3(BJ)": 108.7, "PBE0-D3(BJ)": 106.8, "r²SCAN-D4": 112.6}, {"member": "Ru(cyclo[CHCHCHCHN])(EtCp) + C6H5OH → Ru(OC6H5)(EtCp) + cyclo[CHCHCHCHNH] (EtCp is ethylcyclopentadienyl, C7H9)", "note": "In the product the new group has bent back and binds the metal again (Ru–C 2.29 Å, order 0.21; Ru–C 2.29 Å, order 0.36), which lowers its enthalpy and entropy. A surface may not allow that, unless it's by a neighbouring group of the site itself.", "ωB97M-V": 129.1, "PW6B95-D3(BJ)": 124.5, "PBE0-D3(BJ)": 121.9, "r²SCAN-D4": 107.9}, {"member": "Ru(cyclo[CHCHCHCHN])(EtCp) + C6H5OH → Ru(OC6H5)(cyclo[CHCHCHCHN]) + EtCpH (EtCp is ethylcyclopentadienyl, C7H9)", "note": "In the product the new group has bent back and binds the metal again (Ru–C 2.27 Å, order 0.21; Ru–C 2.28 Å, order 0.37), which lowers its enthalpy and entropy. A surface may not allow that, unless it's by a neighbouring group of the site itself. Its own record has other doubts.", "ωB97M-V": 235.9, "PW6B95-D3(BJ)": 234.1, "PBE0-D3(BJ)": 233.4, "r²SCAN-D4": 215.7}, {"member": "Ru(dmpd)2 + C6H5OH → Ru(OC6H5)(dmpd) + Hdmpd (dmpd is 2,4-dimethylpentadienyl, C7H11)", "note": "In the product the new group has bent back and binds the metal again (Ru–C 2.26 Å, order 0.20; Ru–C 2.35 Å, order 0.30), which lowers its enthalpy and entropy. A surface may not allow that, unless it's by a neighbouring group of the site itself. Its own record has other doubts.", "ωB97M-V": 120.5, "PW6B95-D3(BJ)": 114.5, "PBE0-D3(BJ)": 121.8, "r²SCAN-D4": 112.0}, {"member": "RuCp2 + C6H5OH → Ru(OC6H5)Cp + CpH (Cp is cyclopentadienyl, C5H5)", "note": "In the product the new group has bent back and binds the metal again (Ru–C 2.27 Å, order 0.22; Ru–C 2.28 Å, order 0.36), which lowers its enthalpy and entropy. A surface may not allow that, unless it's by a neighbouring group of the site itself.", "ωB97M-V": 230.8, "PW6B95-D3(BJ)": 230.9, "PBE0-D3(BJ)": 230.2, "r²SCAN-D4": 213.2}, {"member": "Si(CH3)2(N(CH3)2)2 + C6H5OH → Si(CH3)2(OC6H5)(N(CH3)2) + HN(CH3)2", "note": "Its own record has doubts.", "ωB97M-V": -51.5, "PW6B95-D3(BJ)": -51.2, "PBE0-D3(BJ)": -46.6, "r²SCAN-D4": -50.1}, {"member": "Si(CH3)3(N(CH3)2) + C6H5OH → Si(CH3)3(OC6H5) + HN(CH3)2", "note": "Its own record has doubts.", "ωB97M-V": -49.9, "PW6B95-D3(BJ)": -50.6, "PBE0-D3(BJ)": -46.3, "r²SCAN-D4": -50.0}, {"member": "Si(CH3)3(NHSi(CH3)3) + C6H5OH → Si(CH3)3(OC6H5) + Si(CH3)3(NH2)", "note": "Its own record has doubts.", "ωB97M-V": -34.9, "PW6B95-D3(BJ)": -32.6, "PBE0-D3(BJ)": -29.8, "r²SCAN-D4": -34.9}, {"member": "Si(CH3)3(OCH3) + C6H5OH → Si(CH3)3(OC6H5) + CH3OH", "ωB97M-V": 0.2, "PW6B95-D3(BJ)": 0.6, "PBE0-D3(BJ)": 0.8, "r²SCAN-D4": 2.9}, {"member": "Si(OCH3)3(CH2CH2CH3) + C6H5OH → Si(OCH3)2(OC6H5)(CH2CH2CH3) + CH3OH", "ωB97M-V": -2.6, "PW6B95-D3(BJ)": -3.2, "PBE0-D3(BJ)": -2.2, "r²SCAN-D4": -0.1}, {"member": "SiCl(CH3)3 + C6H5OH → Si(CH3)3(OC6H5) + HCl", "ωB97M-V": 5.2, "PW6B95-D3(BJ)": 8.4, "PBE0-D3(BJ)": 12.7, "r²SCAN-D4": 9.0}, {"member": "Ti(N(CH3)2)4 + C6H5OH → Ti(OC6H5)(N(CH3)2)3 + HN(CH3)2", "note": "Its own record has doubts.", "ωB97M-V": -74.6, "PW6B95-D3(BJ)": -76.4, "PBE0-D3(BJ)": -73.4, "r²SCAN-D4": -77.2}, {"member": "TiCl4 + C6H5OH → Ti(OC6H5)Cl3 + HCl", "ωB97M-V": -11.7, "PW6B95-D3(BJ)": -10.5, "PBE0-D3(BJ)": -8.8, "r²SCAN-D4": -8.8}, {"member": "WCl5 + C6H5OH → W(OC6H5)Cl4 + HCl", "note": "Its own record has doubts.", "ωB97M-V": -31.1, "PW6B95-D3(BJ)": -26.0, "PBE0-D3(BJ)": -23.5, "r²SCAN-D4": -25.6}, {"member": "WF6 + C6H5OH → W(OC6H5)F5 + HF", "ωB97M-V": -1.7, "PW6B95-D3(BJ)": -13.8, "PBE0-D3(BJ)": -10.4, "r²SCAN-D4": -2.7}, {"member": "Zr(N(CH3)2)4 + C6H5OH → Zr(OC6H5)(N(CH3)2)3 + HN(CH3)2", "ωB97M-V": -81.4, "PW6B95-D3(BJ)": -82.1, "PBE0-D3(BJ)": -78.3, "r²SCAN-D4": -81.7}], "agreement": {"margin": 4.0, "all methods": {"on_each_member's_sign": {"agree": 38, "disagree": 3, "too_close_to_tell": 8}, "on_each_pair's_order": {"agree": 1030, "disagree": 43, "too_close_to_tell": 103}}, "PW6B95-D3(BJ) against ωB97M-V": {"on_each_member's_sign": {"agree": 40, "disagree": 1, "too_close_to_tell": 8}, "on_each_pair's_order": {"agree": 1075, "disagree": 11, "too_close_to_tell": 90}, "mean_difference": -0.0449, "mean_absolute_difference_as_percent_of_the_mean_size": 6.8, "mean_absolute_difference_in_changes_between_members_as_percent_of_their_mean_size": 6.4}, "PBE0-D3(BJ) against ωB97M-V": {"on_each_member's_sign": {"agree": 41, "disagree": 1, "too_close_to_tell": 7}, "on_each_pair's_order": {"agree": 1076, "disagree": 10, "too_close_to_tell": 90}, "mean_difference": 0.882, "mean_absolute_difference_as_percent_of_the_mean_size": 7.1, "mean_absolute_difference_in_changes_between_members_as_percent_of_their_mean_size": 6.3}, "r²SCAN-D4 against ωB97M-V": {"on_each_member's_sign": {"agree": 39, "disagree": 1, "too_close_to_tell": 9}, "on_each_pair's_order": {"agree": 1062, "disagree": 16, "too_close_to_tell": 98}, "mean_difference": -2.61, "mean_absolute_difference_as_percent_of_the_mean_size": 12.7, "mean_absolute_difference_in_changes_between_members_as_percent_of_their_mean_size": 12.3}}}, {"quantity": "the enthalpy of the fastest path's highest saddle over the free reactants at 298 K, in kJ/mol", "methods_and_checks": ["Single points in def2-TZVPD in PySCF, on ωB97X-D3(BJ) structures (or in a few cases ωB97X-V's) that the learned potential OrbMol-v2 proposed, with harmonic thermal terms. Each is one reaction of free molecules in the gas, which was listed by rule, and the pair may react faster in another way. Against measurements on small molecules, ωB97M-V missed three of our five marks. Its reaction enthalpies are off by 7 kJ/mol on average (8%) in 27 cases with no transition metal, which passed, and by 20 (24%) in 14 with one, which missed. Its 16 rates of abstraction are off threefold on average, which passed. Its 12 other rates are off twentyfold, and their changes between like cases by 106%, which missed. The worst are its only two of transition metals: Ti(NMe2)4 with NH3 is ten million times too slow, for no known reason, and Fe(CO)4 with H2, which changes spin, 20,000 times too fast. Its 20 activation energies are off by 7 kJ/mol (42%), which missed. In that order CCSD(T), which lacks that Ti case, is off by 6%, 16%, elevenfold, eightfold and 21%. Four more cases have no calculated rate. Nearly all the rates are of silanes and germanes, and none is of Mo, W, Ru, Rh or Ir, nor of an exchange between centres, a silylation, an addition to an oxo or a transfer of O. The second reactant is a small molecule that stands for one site of a surface, and its other groups only cap the bonds that would go on into the solid. It's free in the gas, so it lacks the solid's stiffness, crowding and neighbouring sites, and a cap that bends round and binds can set a value or a trend. Each molecule is taken as a monomer, though some dimerise, as many of Al's do. No site's model was checked against a measurement on a surface. So a small difference between two sites may be chance."], "members": [{"member": "CoCp(CO)2 + C6H5OH → Co(OC6H5)(CO)2 + CpH (Cp is cyclopentadienyl, C5H5) (Co(OC6H5)(CO)2 as a triplet)", "note": "Its own record has doubts.", "ωB97M-V": 83.5, "PW6B95-D3(BJ)": 97.6, "PBE0-D3(BJ)": 84.6, "r²SCAN-D4": 116.3}, {"member": "CoCp2 + C6H5OH → Co(OC6H5)Cp + CpH (Cp is cyclopentadienyl, C5H5) (Co(OC6H5)Cp as a quartet)", "note": "Its own record has doubts.", "ωB97M-V": 55.3, "PW6B95-D3(BJ)": 67.8, "PBE0-D3(BJ)": 45.3, "r²SCAN-D4": 80.0}, {"member": "Hf(CH3)2Cp2 + C6H5OH → Hf(OC6H5)(CH3)2Cp + CpH (Cp is cyclopentadienyl, C5H5)", "note": "Its own record has doubts.", "ωB97M-V": 72.4, "PW6B95-D3(BJ)": 80.1, "PBE0-D3(BJ)": 65.8, "r²SCAN-D4": 56.1}, {"member": "Hf(CH3)2Cp2 + C6H5OH → Hf(OC6H5)(CH3)Cp2 + CH4 (Cp is cyclopentadienyl, C5H5)", "ωB97M-V": 21.2, "PW6B95-D3(BJ)": 15.6, "PBE0-D3(BJ)": 18.4, "r²SCAN-D4": 14.3}, {"member": "Hf(CH3O)(MeCp)2(CH3) + C6H5OH → Hf(OC6H5)(CH3O)(MeCp)(CH3) + MeCpH (MeCp is methylcyclopentadienyl, C6H7)", "note": "Its own record has doubts.", "ωB97M-V": 52.7, "PW6B95-D3(BJ)": 60.8, "PBE0-D3(BJ)": 44.6, "r²SCAN-D4": 35.6}, {"member": "Hf(CH3O)(MeCp)2(CH3) + C6H5OH → Hf(OC6H5)(CH3O)(MeCp)2 + CH4 (MeCp is methylcyclopentadienyl, C6H7)", "ωB97M-V": 26.6, "PW6B95-D3(BJ)": 25.0, "PBE0-D3(BJ)": 25.1, "r²SCAN-D4": 17.7}, {"member": "Hf(CH3O)(MeCp)2(CH3) + C6H5OH → Hf(OC6H5)(MeCp)2(CH3) + CH3OH (MeCp is methylcyclopentadienyl, C6H7)", "note": "Its own record has doubts.", "ωB97M-V": -8.7, "PW6B95-D3(BJ)": -6.0, "PBE0-D3(BJ)": -8.9, "r²SCAN-D4": -9.7}, {"member": "Hf(CH3O)3Cp + C6H5OH → Hf(OC6H5)(CH3O)2Cp + CH3OH (Cp is cyclopentadienyl, C5H5)", "note": "Its own record has doubts.", "ωB97M-V": -22.8, "PW6B95-D3(BJ)": -15.0, "PBE0-D3(BJ)": -22.6, "r²SCAN-D4": -26.9}, {"member": "Hf(CH3O)3Cp + C6H5OH → Hf(OC6H5)(CH3O)3 + CpH (Cp is cyclopentadienyl, C5H5)", "note": "Its own record has doubts.", "ωB97M-V": 50.1, "PW6B95-D3(BJ)": 57.2, "PBE0-D3(BJ)": 45.1, "r²SCAN-D4": 31.4}, {"member": "Hf(N(CH3)2)3Cp + C6H5OH → Hf(OC6H5)(N(CH3)2)2Cp + HN(CH3)2 (Cp is cyclopentadienyl, C5H5)", "note": "Its path has no saddle, so no barrier was found beyond the reaction's own enthalpy."}, {"member": "Hf(N(CH3)2)3Cp + C6H5OH → Hf(OC6H5)(N(CH3)2)3 + CpH (Cp is cyclopentadienyl, C5H5)", "ωB97M-V": 47.0, "PW6B95-D3(BJ)": 51.9, "PBE0-D3(BJ)": 40.9, "r²SCAN-D4": 27.7}, {"member": "Hf(N(CH3)2)4 + C6H5OH → Hf(OC6H5)(N(CH3)2)3 + HN(CH3)2", "note": "Its path has no saddle, so no barrier was found beyond the reaction's own enthalpy."}, {"member": "HfCl4 + C6H5OH → Hf(OC6H5)Cl3 + HCl", "ωB97M-V": 6.8, "PW6B95-D3(BJ)": 10.7, "PBE0-D3(BJ)": 5.5, "r²SCAN-D4": 1.3}, {"member": "HfCp2Cl2 + C6H5OH → Hf(OC6H5)Cp2Cl + HCl (Cp is cyclopentadienyl, C5H5)", "ωB97M-V": 15.0, "PW6B95-D3(BJ)": 17.8, "PBE0-D3(BJ)": 18.4, "r²SCAN-D4": 17.5}, {"member": "HfCp2Cl2 + C6H5OH → Hf(OC6H5)CpCl2 + CpH (Cp is cyclopentadienyl, C5H5)", "note": "Its own record has doubts.", "ωB97M-V": 66.4, "PW6B95-D3(BJ)": 74.6, "PBE0-D3(BJ)": 60.3, "r²SCAN-D4": 49.2}, {"member": "HfCpCl3 + C6H5OH → Hf(OC6H5)Cl3 + CpH (Cp is cyclopentadienyl, C5H5)", "ωB97M-V": 77.4, "PW6B95-D3(BJ)": 84.2, "PBE0-D3(BJ)": 71.3, "r²SCAN-D4": 57.6}, {"member": "HfCpCl3 + C6H5OH → Hf(OC6H5)CpCl2 + HCl (Cp is cyclopentadienyl, C5H5)", "ωB97M-V": 18.0, "PW6B95-D3(BJ)": 20.6, "PBE0-D3(BJ)": 18.2, "r²SCAN-D4": 14.5}, {"member": "HfI4 + C6H5OH → Hf(OC6H5)I3 + HI", "ωB97M-V": 9.6, "PW6B95-D3(BJ)": 13.9, "PBE0-D3(BJ)": 9.5, "r²SCAN-D4": 7.3}, {"member": "Mo(MeCp)(CO)2(NO) + C6H5OH → Mo(OC6H5)(CO)2(NO) + MeCpH (MeCp is methylcyclopentadienyl, C6H7)", "ωB97M-V": 120.9, "PW6B95-D3(BJ)": 118.1, "PBE0-D3(BJ)": 103.5, "r²SCAN-D4": 92.3}, {"member": "Mo(N(CH3)2)4 + C6H5OH → Mo(OC6H5)(N(CH3)2)3 + HN(CH3)2", "note": "Its own record has doubts.", "ωB97M-V": -16.4, "PW6B95-D3(BJ)": -11.6, "PBE0-D3(BJ)": -17.1, "r²SCAN-D4": -23.0}, {"member": "MoCl5 + C6H5OH → Mo(OC6H5)Cl4 + HCl", "ωB97M-V": 10.8, "PW6B95-D3(BJ)": 10.3, "PBE0-D3(BJ)": 4.2, "r²SCAN-D4": -5.7}, {"member": "MoF6 + C6H5OH → Mo(OC6H5)F5 + HF", "ωB97M-V": 52.1, "PW6B95-D3(BJ)": 48.4, "PBE0-D3(BJ)": 50.5, "r²SCAN-D4": 38.6}, {"member": "MoH2Cp2 + C6H5OH → MoH(OC6H5)Cp2 + H2 (Cp is cyclopentadienyl, C5H5)", "ωB97M-V": 170.5, "PW6B95-D3(BJ)": 159.7, "PBE0-D3(BJ)": 166.4, "r²SCAN-D4": 151.1}, {"member": "MoH2Cp2 + C6H5OH → MoH2(OC6H5)Cp + CpH (Cp is cyclopentadienyl, C5H5)", "note": "Its own record has doubts.", "ωB97M-V": 169.4, "PW6B95-D3(BJ)": 167.0, "PBE0-D3(BJ)": 152.1, "r²SCAN-D4": 129.9}, {"member": "MoO2Br2 + C6H5OH → MoO2(OC6H5)Br + HBr", "ωB97M-V": 46.2, "PW6B95-D3(BJ)": 49.8, "PBE0-D3(BJ)": 42.9, "r²SCAN-D4": 37.2}, {"member": "MoO2Cl2 + C6H5OH → MoO2(OC6H5)Cl + HCl", "ωB97M-V": 40.8, "PW6B95-D3(BJ)": 43.9, "PBE0-D3(BJ)": 37.2, "r²SCAN-D4": 31.7}, {"member": "MoOCl4 + C6H5OH → MoO(OC6H5)Cl3 + HCl", "ωB97M-V": 11.8, "PW6B95-D3(BJ)": 12.2, "PBE0-D3(BJ)": 6.5, "r²SCAN-D4": -3.3}, {"member": "MoOF4 + C6H5OH → MoO(OC6H5)F3 + HF", "ωB97M-V": 18.7, "PW6B95-D3(BJ)": 21.2, "PBE0-D3(BJ)": 17.7, "r²SCAN-D4": 10.4}, {"member": "Ru(C2H5)Cp(CO)2 + C6H5OH → Ru(OC6H5)(C2H5)(CO)2 + CpH (Cp is cyclopentadienyl, C5H5)", "note": "Its own record has doubts.", "ωB97M-V": 123.0, "PW6B95-D3(BJ)": 116.1, "PBE0-D3(BJ)": 101.3, "r²SCAN-D4": 84.5}, {"member": "Ru(C2H5)Cp(CO)2 + C6H5OH → Ru(OC6H5)Cp(CO)2 + C2H6 (Cp is cyclopentadienyl, C5H5)", "ωB97M-V": 133.6, "PW6B95-D3(BJ)": 137.0, "PBE0-D3(BJ)": 132.5, "r²SCAN-D4": 129.0}, {"member": "Ru(EtCp)(dmpd) + C6H5OH → Ru(OC6H5)(EtCp) + Hdmpd (dmpd is 2,4-dimethylpentadienyl, C7H11) (EtCp is ethylcyclopentadienyl, C7H9)", "note": "Its own record has doubts.", "ωB97M-V": 68.3, "PW6B95-D3(BJ)": 68.6, "PBE0-D3(BJ)": 59.9, "r²SCAN-D4": 41.6}, {"member": "Ru(EtCp)(dmpd) + C6H5OH → Ru(OC6H5)(dmpd) + EtCpH (dmpd is 2,4-dimethylpentadienyl, C7H11) (EtCp is ethylcyclopentadienyl, C7H9)", "ωB97M-V": 151.0, "PW6B95-D3(BJ)": 148.3, "PBE0-D3(BJ)": 141.0, "r²SCAN-D4": 118.2}, {"member": "Ru(EtCp)2 + C6H5OH → Ru(OC6H5)(EtCp) + EtCpH (EtCp is ethylcyclopentadienyl, C7H9)", "ωB97M-V": 185.3, "PW6B95-D3(BJ)": 185.4, "PBE0-D3(BJ)": 174.7, "r²SCAN-D4": 153.8}, {"member": "Ru(acac)2(CO)2 + C6H5OH → Ru(OC6H5)(acac)(CO)2 + Hacac (acac is acetylacetonate, C5H7O2)", "ωB97M-V": 2.0, "PW6B95-D3(BJ)": 9.3, "PBE0-D3(BJ)": 4.4, "r²SCAN-D4": 1.1}, {"member": "Ru(cyclo[CHCHCHCHN])(EtCp) + C6H5OH → Ru(OC6H5)(EtCp) + cyclo[CHCHCHCHNH] (EtCp is ethylcyclopentadienyl, C7H9)", "ωB97M-V": 90.6, "PW6B95-D3(BJ)": 94.0, "PBE0-D3(BJ)": 84.9, "r²SCAN-D4": 69.3}, {"member": "Ru(cyclo[CHCHCHCHN])(EtCp) + C6H5OH → Ru(OC6H5)(cyclo[CHCHCHCHN]) + EtCpH (EtCp is ethylcyclopentadienyl, C7H9)", "note": "Its own record has doubts.", "ωB97M-V": 184.2, "PW6B95-D3(BJ)": 185.2, "PBE0-D3(BJ)": 172.9, "r²SCAN-D4": 151.3}, {"member": "Ru(dmpd)2 + C6H5OH → Ru(OC6H5)(dmpd) + Hdmpd (dmpd is 2,4-dimethylpentadienyl, C7H11)", "note": "Its own record has doubts.", "ωB97M-V": 60.1, "PW6B95-D3(BJ)": 59.9, "PBE0-D3(BJ)": 51.0, "r²SCAN-D4": 32.6}, {"member": "RuCp2 + C6H5OH → Ru(OC6H5)Cp + CpH (Cp is cyclopentadienyl, C5H5)", "ωB97M-V": 188.3, "PW6B95-D3(BJ)": 188.3, "PBE0-D3(BJ)": 175.0, "r²SCAN-D4": 152.3}, {"member": "Si(CH3)2(N(CH3)2)2 + C6H5OH → Si(CH3)2(OC6H5)(N(CH3)2) + HN(CH3)2", "note": "Its own record has doubts.", "ωB97M-V": 44.3, "PW6B95-D3(BJ)": 45.3, "PBE0-D3(BJ)": 45.7, "r²SCAN-D4": 42.3}, {"member": "Si(CH3)3(N(CH3)2) + C6H5OH → Si(CH3)3(OC6H5) + HN(CH3)2", "note": "Its own record has doubts.", "ωB97M-V": 44.4, "PW6B95-D3(BJ)": 46.8, "PBE0-D3(BJ)": 43.6, "r²SCAN-D4": 40.3}, {"member": "Si(CH3)3(NHSi(CH3)3) + C6H5OH → Si(CH3)3(OC6H5) + Si(CH3)3(NH2)", "note": "Its own record has doubts.", "ωB97M-V": 77.0, "PW6B95-D3(BJ)": 77.4, "PBE0-D3(BJ)": 73.0, "r²SCAN-D4": 71.9}, {"member": "Si(CH3)3(OCH3) + C6H5OH → Si(CH3)3(OC6H5) + CH3OH", "ωB97M-V": 110.6, "PW6B95-D3(BJ)": 113.9, "PBE0-D3(BJ)": 110.3, "r²SCAN-D4": 109.3}, {"member": "Si(OCH3)3(CH2CH2CH3) + C6H5OH → Si(OCH3)2(OC6H5)(CH2CH2CH3) + CH3OH", "ωB97M-V": 83.2, "PW6B95-D3(BJ)": 86.1, "PBE0-D3(BJ)": 81.8, "r²SCAN-D4": 79.5}, {"member": "SiCl(CH3)3 + C6H5OH → Si(CH3)3(OC6H5) + HCl", "ωB97M-V": 103.9, "PW6B95-D3(BJ)": 108.3, "PBE0-D3(BJ)": 107.6, "r²SCAN-D4": 106.9}, {"member": "Ti(N(CH3)2)4 + C6H5OH → Ti(OC6H5)(N(CH3)2)3 + HN(CH3)2", "note": "Its own record has doubts.", "ωB97M-V": -21.7, "PW6B95-D3(BJ)": -18.2, "PBE0-D3(BJ)": -25.8, "r²SCAN-D4": -29.8}, {"member": "TiCl4 + C6H5OH → Ti(OC6H5)Cl3 + HCl", "ωB97M-V": 32.5, "PW6B95-D3(BJ)": 33.2, "PBE0-D3(BJ)": 26.2, "r²SCAN-D4": 22.3}, {"member": "WCl5 + C6H5OH → W(OC6H5)Cl4 + HCl", "note": "Its own record has doubts.", "ωB97M-V": 2.4, "PW6B95-D3(BJ)": 6.4, "PBE0-D3(BJ)": 0.8, "r²SCAN-D4": -6.0}, {"member": "WF6 + C6H5OH → W(OC6H5)F5 + HF", "ωB97M-V": 68.6, "PW6B95-D3(BJ)": 68.2, "PBE0-D3(BJ)": 68.7, "r²SCAN-D4": 59.6}], "agreement": {"margin": 4.0, "all methods": {"on_each_member's_sign": {"agree": 41, "disagree": 2, "too_close_to_tell": 3}, "on_each_pair's_order": {"agree": 918, "disagree": 40, "too_close_to_tell": 77}}, "PW6B95-D3(BJ) against ωB97M-V": {"on_each_member's_sign": {"agree": 44, "disagree": 0, "too_close_to_tell": 2}, "on_each_pair's_order": {"agree": 971, "disagree": 1, "too_close_to_tell": 63}, "mean_difference": 2.36, "mean_absolute_difference_as_percent_of_the_mean_size": 6.0, "mean_absolute_difference_in_changes_between_members_as_percent_of_their_mean_size": 7.8}, "PBE0-D3(BJ) against ωB97M-V": {"on_each_member's_sign": {"agree": 44, "disagree": 0, "too_close_to_tell": 2}, "on_each_pair's_order": {"agree": 969, "disagree": 4, "too_close_to_tell": 62}, "mean_difference": -4.61, "mean_absolute_difference_as_percent_of_the_mean_size": 7.7, "mean_absolute_difference_in_changes_between_members_as_percent_of_their_mean_size": 9.3}, "r²SCAN-D4 against ωB97M-V": {"on_each_member's_sign": {"agree": 41, "disagree": 1, "too_close_to_tell": 4}, "on_each_pair's_order": {"agree": 932, "disagree": 30, "too_close_to_tell": 73}, "mean_difference": -11.9, "mean_absolute_difference_as_percent_of_the_mean_size": 22.0, "mean_absolute_difference_in_changes_between_members_as_percent_of_their_mean_size": 23.9}}}]}